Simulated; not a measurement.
{"formula": "Y3NiPt2Pb3", "space_group": "P-62m", "property": "orbital make-up of the electronic states", "method": {"name": "r²SCAN, with Löwdin's projections of the states", "program": "our DFT code", "known_error": "In our tests on 61 crystals, our DFT code and VASP agreed within 0.05 eV on a centre and 1 point on a share nine times in ten, but another choice of orbitals often changes a share by 10 to 60% of itself, and typically moves a centre by 0.1 eV, or by 0.3 for an early metal's d and 0.7 for a metal's p."}, "notes": ["Our DFT code projects the states on free atoms' orbitals, made orthogonal by Löwdin's method, and our own script averages over energy, so counts and shares are approximate.", "A shell's centre is the mean energy of the middle 80% of its filled states, over all its element's atoms, and its marks are the means around their 10% and 90% points. Its count includes its share of the bonds, so a formally empty shell has one too.", "Energies are from the Fermi level, and states are counted down to −12 eV, or −17 for Y 4d, Pb 6s and Pb 6p. A shell may have gaps between its marks, so its centre is a mean and needn't be a level. Weight in a distant band can pull a mark far out, and the centre too.", "Densities of states are of both spins, and are converged to about 5%, except beside narrow peaks and in dips. Those at the Fermi level are averaged over about 0.1 eV, so beside a steep edge they take in its tail.", "The rest of the states lies in shells that aren't named, such as most elements' outer s, or in no orbital, as between the atoms. Most metals' empty p shells aren't projected on, so their neighbours' counts and shares take in part of that weight.", "The d shell of Y is wide enough to take in part of the neighbours' states, so its weight in the filled states and at the Fermi level can be too high.", "These states are calculated without spin–orbit coupling, which would split Pb 6p and Pt 5d."], "values": {"filled_shells": {"Y 4d": {"electrons_per_atom": 2.0, "centre_eV": -2.7, "lower_mark_eV": -6.8, "upper_mark_eV": -0.5}, "Ni 3d": {"electrons_per_atom": 8.9, "centre_eV": -1.92, "lower_mark_eV": -2.8, "upper_mark_eV": -1.1}, "Pt 5d": {"electrons_per_atom": 9.0, "centre_eV": -3.48, "lower_mark_eV": -4.3, "upper_mark_eV": -2.3}, "Pb 6s": {"electrons_per_atom": 1.5, "centre_eV": -9.23, "lower_mark_eV": -10.8, "upper_mark_eV": -4.5}, "Pb 6p": {"electrons_per_atom": 2.9, "centre_eV": -3.03, "lower_mark_eV": -5.8, "upper_mark_eV": -0.7}}, "states_at_the_fermi_level_per_eV_per_atom": 0.42, "mean_states_per_eV_per_atom_in_ranges_from_the_fermi_level": {"−1.5 to 0 eV": 0.54, "−0.3 to 0 eV": 0.37, "0 to 0.3 eV": 0.39, "0 to 1.5 eV": 0.49}, "shares_at_the_fermi_level_percent": {"Y 4d": 34, "Pb 6p": 27, "Ni 3d": 13, "Pt 5d": 7, "Pb 6s": 4, "the rest": 14}, "states_at_the_fermi_level_per_eV_per_atom_of_its_element": {"Y 4d": 0.42, "Ni 3d": 0.48, "Pt 5d": 0.14, "Pb 6s": 0.054, "Pb 6p": 0.34}}, "structure": {"cell": {"a": 7.69, "c": 3.853}, "sites": [["Y", "3f", 0.4039, 0, 0], ["Ni", "1a", 0, 0, 0], ["Pt", "2d", "1/3", "2/3", 0.5], ["Pb", "3g", 0.7469, 0, 0.5]], "relaxed_in": "r²SCAN", "starting_structure": "a guess, made by putting other elements into another crystal's structure, and relaxing or resizing it with learned potentials"}, "ground_state": {"method": "r²SCAN", "program": "our DFT code", "energy_above_hull_meV_per_atom": 0, "magnetic_order": "none"}, "notes_on_the_results": {"notes": ["Within 1.5 eV of the Fermi level the density of states, per eV and atom and averaged over about 0.1 eV, is highest (0.84) at the lower end of that range. Within 1.5 eV of the Fermi level it is lowest (0.30) at +0.35 eV."]}, "run_times": {"this_property": ["Our DFT code, r²SCAN single point with density of states (9 atoms, 324 k-points, 1,700-point k-mesh for the density of states): 40 s on 16 vCPUs (Intel Xeon)."]}}